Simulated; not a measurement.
{"property": "how strain changes a point defect's energies", "host": "α-Al2O3", "formula": "Al2O3", "defect": "Cd on a site of Al", "symbol": "Cd_Al", "method": "Plane-wave PAW DFT, in a supercell of 190 sites with one k-point away from Γ, Gaussian smearing of 0.01 eV and no symmetry, at 0 K and without vibrations, dispersion or spin–orbit coupling. Each charge starts from its own lowest site, structure and spin, which a search of many sites, rebonded shapes and random moves had found in r²SCAN and HSE06, without strain. HSE06 relaxed the atoms to 0.005 eV/Å without strain, and to 0.01 at each strain of the series. DD-r²SCAN, r²SCAN and HSEsol each moved the atoms again, without strain. Each method has its own lattice and elastic constants, and its cutoff's middle is 510 eV in HSE06, 570 eV in DD-r²SCAN, 570 eV in r²SCAN and 570 eV in HSEsol. DD-r²SCAN is a dielectric-dependent global hybrid on r²SCAN, whose 32.2% of exact exchange is the inverse of r²SCAN's optical permittivity. G₀W₀ gives only the slope of the host's gap, on r²SCAN's orbitals and lattice and among 4×4×4 k-points. Each relaxed cell was searched for lower electronic states, with an open shell's net spin held. A strained one starts from the unstrained structure and magnetic order, so another form may come lower under strain. Dipoles come from the stress less the perfect supercell's, averaged over the defect's own symmetry. Charged formation energies have Kumagai and Oba's correction, with r²SCAN's static permittivity and its slope in the strain. Their dipoles take the band edge's own slope, in place of the program's estimated offset.", "known_error": "Against measurements, and as a share of their mean size, HSE06 missed the volumes of 12 dopants in Si, Ge, GaAs and diamond by 20% on average, the pressure shifts of 16 levels in Si, Ge, GaAs and InP by 19%, and the traceless dipoles of 6 defects in Si and diamond by 26%, with every clear sign right. Most of those levels' shifts are largely the band's own. No other host was checked, and so no oxide or nitride.", "definitions": "Strain and stress are positive in tension. The conventional cell's a lies along x and its b in the plane of x and y, and tensors are listed as xx, yy, zz, yz, xz and xy. The elastic dipole is minus the formation energy's slope in the strain, with the atoms' chemical potentials fixed. The relaxation volume is that energy's slope in the pressure, where 1 Å³ is 6.24 meV/GPa. It's the crystal's change of volume at a fixed number of sites. An atom's listed neighbours are only its nearest, and may leave out bonds that are over about a tenth longer. A charged defect's values depend on where its electrons go, and have the Fermi level tied to the valence band's top unless they name the conduction band. Where a strain splits either edge, dipoles and slopes take its mean, while the series takes the highest valence state and the lowest conduction one. Under biaxial strain the crystal is a film on the named plane with a free face, and under uniaxial stress a bar along the named direction with free sides, both by linear elasticity. Slopes are for the printed orientation under each equivalent plane or direction. The series takes at each sign the one that lowers the energy most, as if the defect could turn. Each charge is oriented and turned by itself, so the difference of two charges' printed slopes needn't be a level's. The values hold only for the printed form and its copies under the host's symmetry. Any form on an unlike site or along an unlike bond wasn't strained, though it can lie close in energy and have slopes of the other sign.", "notes": ["All the methods share a supercell and k-point that needn't have the host's symmetry. Where an unpaired electron has nearly equal orbitals to choose from, that can pick one or turn the dipole.", "DD-r²SCAN has no value for the charge 0, since its spin was shared out differently."], "host_crystal": {"space_group": "R-3c", "a_b_c_Å": {"HSE06": [4.753, 4.753, 12.98], "DD-r²SCAN": [4.719, 4.719, 12.89], "r²SCAN": [4.759, 4.759, 12.996], "HSEsol": [4.73, 4.73, 12.906]}, "volume_per_atom_Å3": {"HSE06": 8.46, "DD-r²SCAN": 8.29, "r²SCAN": 8.5, "HSEsol": 8.34}, "bulk_modulus_GPa": {"HSE06": 258, "DD-r²SCAN": 277, "r²SCAN": 255, "HSEsol": 266}, "elastic_constants_in_HSE06_GPa": {"C11": 500, "C12": 166, "C13": 121, "C14": 21, "C24": -21, "C33": 503, "C44": 150, "C56": 21, "C66": 167}, "band_gap_eV": {"HSE06": 8.17, "DD-r²SCAN": 10.51, "r²SCAN": 7.15, "HSEsol": 8.29}, "gap_under_pressure_meV_per_GPa": {"HSE06": 51.3, "DD-r²SCAN": 50.2, "r²SCAN": 49.6, "HSEsol": 49.6, "G₀W₀": 56.8}, "dipole_to_add_per_unit_charge_for_the_conduction_band_in_HSE06_eV": [17.6, 17.6, 5.3, 0.0, 0.0, 0.0]}, "states": [{"charge": 1, "net_spin_μB": 2, "structure_in_HSE06": {"point_group_within_0.04_Å": "3", "in_words": "One Cd has 6 O at 2.03 to 2.15 Å and 4 Al at 2.80 to 2.88 Å, and lies on a site of Al, which in the perfect crystal has 6 neighbours at a mean 1.91 Å. The largest moments, in μB, are 0.26 on Cd, 0.26 on O, 0.26 on O and 0.26 on O.", "nearest_atoms_Å": ["Cd 0.00 0.00 0.00", "O -1.86 0.12 -0.81", "O 1.03 1.55 -0.81", "O 0.83 -1.67 -0.81", "O -0.71 -1.36 1.50", "O 1.53 0.06 1.50", "O -0.82 1.30 1.50", "Al 0.00 0.00 2.80", "Al 2.44 1.42 0.55", "Al -2.45 1.40 0.55", "Al 0.01 -2.83 0.55"]}, "Bader_charges_and_volumes_in_HSE06": "Cd +1.48 e and 11.0 Å³; the perfect host's Al +2.59 e and 3.1 Å³; the perfect host's O -1.72 e and 12.0 Å³", "elastic_dipole_eV": {"HSE06": [14.9, 14.9, 20.6, 0.0, 0.0, 0.0], "DD-r²SCAN": [15.9, 15.9, 21.3, 0.0, 0.0, 0.0], "r²SCAN": [15.2, 15.2, 21.1, 0.0, 0.0, 0.0], "HSEsol": [14.6, 14.6, 20.4, 0.0, 0.0, 0.0]}, "relaxation_volume_Å3": {"HSE06": 10.5, "DD-r²SCAN": 10.3, "r²SCAN": 10.9, "HSEsol": 10.0}, "relaxation_volume_with_the_Fermi_level_at_the_conduction_band_Å3": {"HSE06": 18.8, "DD-r²SCAN": 18.3, "r²SCAN": 18.8, "HSEsol": 18.0}, "slopes_of_the_formation_energy": {"meV_per_%_of_biaxial_strain": {"(0 0 1)": {"HSE06": -199, "DD-r²SCAN": -215, "r²SCAN": -205, "HSEsol": -189}}, "meV_per_%_of_strain_under_uniaxial_stress": {"[1 0 0], [0 1 0], [1 1 0]": {"HSE06": -70, "DD-r²SCAN": -76, "r²SCAN": -72, "HSEsol": -66}}}}, {"charge": 0, "net_spin_μB": 1, "structure_in_HSE06": {"point_group_within_0.04_Å": "1", "in_words": "One Cd has 6 O at 2.03 to 2.23 Å and 4 Al at 2.81 to 2.87 Å, and lies 0.15 Å from a site of Al, which in the perfect crystal has 6 neighbours at a mean 1.91 Å. The largest moments, in μB, are 0.27 on O, 0.20 on O and 0.15 on Cd.", "nearest_atoms_Å": ["Cd 0.00 0.00 0.00", "O 1.89 -0.12 0.73", "O -1.05 -1.59 0.74", "O -0.83 1.73 0.74", "O -1.52 -0.05 -1.55", "O 0.83 -1.31 -1.60", "O 0.74 1.36 -1.59", "Al 0.04 0.00 -2.81", "Al 0.01 2.79 -0.64", "Al 2.42 -1.39 -0.67", "Al -2.41 -1.43 -0.61"]}, "Bader_charges_and_volumes_in_HSE06": "Cd +1.42 e and 11.3 Å³", "elastic_dipole_eV": {"HSE06": [17.2, 20.8, 15.3, 0.0, -1.8, 0.3], "r²SCAN": [17.6, 20.7, 15.3, -0.3, -1.6, 0.7], "HSEsol": [16.8, 20.5, 15.0, 0.0, -1.9, 0.4]}, "relaxation_volume_Å3": {"HSE06": 11.0, "r²SCAN": 11.2, "HSEsol": 10.5}, "slopes_of_the_formation_energy": {"meV_per_%_of_biaxial_strain": {"(0 0 1)": {"HSE06": -306, "r²SCAN": -311, "HSEsol": -299}}, "meV_per_%_of_strain_under_uniaxial_stress": {"[1 0 0]": {"HSE06": -84, "r²SCAN": -90, "HSEsol": -81}, "[0 1 0]": {"HSE06": -112, "r²SCAN": -110, "HSEsol": -110}, "[1 1 0]": {"HSE06": -125, "r²SCAN": -130, "HSEsol": -124}}}}, {"charge": -1, "net_spin_μB": 0, "structure_in_HSE06": {"point_group_within_0.1_Å": "3", "in_words": "One Cd has 3 O at 2.05 Å, 3 O at 2.32 Å and 4 Al at 2.86 Å, and lies 0.29 Å from a site of Al, which in the perfect crystal has 6 neighbours at a mean 1.91 Å. The host's other largest moves are O by 0.31 Å, O by 0.31 Å and O by 0.31 Å.", "nearest_atoms_Å": ["Cd 0.00 0.00 0.00", "O -1.09 -1.63 0.60", "O 1.96 -0.13 0.60", "O -0.87 1.76 0.60", "O 0.81 -1.32 -1.73", "O 0.73 1.36 -1.73", "O -1.55 -0.04 -1.73", "Al 2.39 -1.37 -0.79", "Al -0.01 2.75 -0.79", "Al -2.38 -1.38 -0.79", "Al 0.00 0.00 -2.86"]}, "Bader_charges_and_volumes_in_HSE06": "Cd +1.32 e and 11.7 Å³", "elastic_dipole_eV": {"HSE06": [25.0, 25.0, 10.6, 0.0, 0.0, 0.0], "DD-r²SCAN": [26.4, 26.4, 11.1, 0.0, 0.0, 0.0], "r²SCAN": [24.9, 24.9, 10.1, 0.0, 0.0, 0.0], "HSEsol": [24.8, 24.8, 10.1, 0.0, 0.0, 0.0]}, "relaxation_volume_Å3": {"HSE06": 12.4, "DD-r²SCAN": 12.1, "r²SCAN": 12.3, "HSEsol": 11.8}, "relaxation_volume_with_the_Fermi_level_at_the_conduction_band_Å3": {"HSE06": 4.1, "DD-r²SCAN": 4.1, "r²SCAN": 4.4, "HSEsol": 3.8}, "slopes_of_the_formation_energy": {"meV_per_%_of_biaxial_strain": {"(0 0 1)": {"HSE06": -449, "DD-r²SCAN": -474, "r²SCAN": -450, "HSEsol": -445}}, "meV_per_%_of_strain_under_uniaxial_stress": {"[1 0 0], [0 1 0], [1 1 0]": {"HSE06": -157, "DD-r²SCAN": -167, "r²SCAN": -159, "HSEsol": -157}}}}], "levels": [{"transition": "(+1/0)", "above_the_valence_band_eV": {"HSE06": 0.96, "r²SCAN": 0.52, "HSEsol": 0.97}, "growth_of_its_distance_from_the_valence_band_meV_per_GPa": {"HSE06": 3, "r²SCAN": 2, "HSEsol": 3}, "growth_of_its_distance_from_the_conduction_band_meV_per_GPa": {"HSE06": 49, "r²SCAN": 48, "HSEsol": 47}}, {"transition": "(0/-1)", "above_the_valence_band_eV": {"HSE06": 1.31, "r²SCAN": 0.94, "HSEsol": 1.35}, "growth_of_its_distance_from_the_valence_band_meV_per_GPa": {"HSE06": 9, "r²SCAN": 7, "HSEsol": 8}, "growth_of_its_distance_from_the_conduction_band_meV_per_GPa": {"HSE06": 43, "r²SCAN": 42, "HSEsol": 41}}], "agreement_of_the_methods": "Each of the defect's volumes and slopes has 3 to 4 methods. Of the 16 that aren't close to zero, they agree on every sign, and their range is a median 6% of the largest size. They agree on the order of the charges' volumes.", "series_in_HSE06": {"hydrostatic_pressure": {"volume_change_%": [-1.5, 0.0, 1.5], "pressure_GPa": [3.99, 0.0, -3.74], "band_gap_eV": [8.369, 8.17, 7.973], "charge_+1": {"change_in_formation_energy_meV": [258, 0, -252], "the_same_at_the_conduction_band_meV": [457, 0, -449], "mean_distance_from_Cd_to_its_6_nearest_O_Å": [2.079, 2.09, 2.101]}, "charge_0": {"change_in_formation_energy_meV": [268, 0, -262], "mean_distance_from_Cd_to_its_6_nearest_O_Å": [2.117, 2.127, 2.138]}, "charge_-1": {"change_in_formation_energy_meV": [301, 0, -294], "mean_distance_from_Cd_to_its_3_nearest_O_Å": [2.038, 2.049, 2.059]}, "(+1/0)_above_the_valence_band_eV": [0.966, 0.956, 0.945], "(0/-1)_above_the_valence_band_eV": [1.34, 1.307, 1.275]}, "biaxial_strain_on_(0 0 1)": {"strain_%": [-2.0, -1.0, 0.0, 1.0, 2.0], "stress_GPa": [-13.01, -6.29, 0.0, 5.88, 11.37], "volume_change_per_unit_strain": 1.52, "band_gap_eV": [8.594, 8.408, 8.17, 7.843, 7.519], "rise_of_the_valence_top_beyond_its_mean_slope_meV": [222, 88, 0, -2, -6], "charge_+1": {"change_in_formation_energy_meV": [614, 285, 0, -202, -410], "the_same_at_the_conduction_band_meV": [1038, 523, 0, -529, -1061], "mean_distance_from_Cd_to_its_6_nearest_O_Å": [2.066, 2.078, 2.09, 2.103, 2.117]}, "charge_0": {"change_in_formation_energy_meV": [615, 307, 0, -305, -610], "mean_distance_from_Cd_to_its_6_nearest_O_Å": [2.102, 2.114, 2.127, 2.141, 2.157]}, "charge_-1": {"change_in_formation_energy_meV": [689, 364, 0, -443, -874], "mean_distance_from_Cd_to_its_3_nearest_O_Å": [2.028, 2.038, 2.049, 2.06, 2.072]}, "(+1/0)_above_the_valence_band_eV": [0.957, 0.978, 0.956, 0.852, 0.756], "(0/-1)_above_the_valence_band_eV": [1.381, 1.365, 1.307, 1.17, 1.044]}, "uniaxial_stress_along_[1 0 0]_unless_another_is_named": {"strain_%": [-1.0, 0.0, 1.0], "stress_GPa": [-4.3, 0.0, 4.23], "volume_change_per_unit_strain": 0.53, "band_gap_eV": [8.242, 8.17, 8.053], "rise_of_the_valence_top_beyond_its_mean_slope_meV": [40, 0, 0], "charge_+1": {"change_in_formation_energy_meV": [109, 0, -70], "the_same_at_the_conduction_band_meV": [181, 0, -187], "mean_distance_from_Cd_to_its_6_nearest_O_Å": [2.086, 2.09, 2.095]}, "charge_0": {"direction": ["[1 0 0]", null, "[1 1 0]"], "change_in_formation_energy_meV": [82, 0, -134], "mean_distance_from_Cd_to_its_6_nearest_O_Å": [2.122, 2.127, 2.131]}, "charge_-1": {"change_in_formation_energy_meV": [116, 0, -158], "mean_distance_from_Cd_to_its_3_nearest_O_Å": [2.045, 2.049, 2.053]}, "(+1/0)_above_the_valence_band_eV": [0.928, 0.956, 0.892], "(0/-1)_above_the_valence_band_eV": [1.342, 1.307, 1.283]}}, "run_times": ["HSE06 relaxation and search for lower states of the perfect supercell, in the DFT code (190 atoms): 35 s on one H200.", "HSE06 relaxation and search for lower states, in the DFT code, 3 runs (190 atoms): 26 to 45 s each on one H100.", "HSE06 relaxations and searches for lower states under strain of the perfect supercell, in the DFT code (190 atoms): 43 s on one H100.", "HSE06 relaxations and searches for lower states under strain of the perfect supercell, in the DFT code, 3 runs (190 atoms): 38 to 74 s each on one H200.", "HSE06 relaxations and searches for lower states under strain, in the DFT code, 3 runs (190 atoms): 145 to 264 s each on one H100.", "DD-r²SCAN relaxation and search for lower states of the perfect supercell, in the DFT code (190 atoms): 36 s on one H200.", "DD-r²SCAN relaxation and search for lower states, in the DFT code, 3 runs (190 atoms): 41 to 83 s each on one H100.", "r²SCAN relaxation and search for lower states of the perfect supercell, in the DFT code (190 atoms): 118 s on 8 vCPUs (AMD EPYC).", "r²SCAN relaxation and search for lower states, in the DFT code, 3 runs (190 atoms): 140 to 1,329 s each on 8 vCPUs (Intel Xeon).", "HSEsol relaxation and search for lower states of the perfect supercell, in the DFT code (190 atoms): 35 s on one H200.", "HSEsol relaxation and search for lower states, in the DFT code, 3 runs (190 atoms): 36 to 64 s each on one H100."]}